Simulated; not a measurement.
{"material": "amorphous As₃₉Si₈Se₃₅S₁₈", "family": "chalcogenide glasses", "design": {"Ge": 0, "As": 39, "Sb": 0, "Si": 8, "Ga": 0, "chalcogens": {"Se": 66, "S": 34}}, "nominal_atomic_percent": {"As": 39, "Si": 8, "Se": 34.98, "S": 18.02}, "method": "One small cell of this glass, which a learned potential quenched from the melt. r²SCAN-D3 in the DFT code relaxed the atoms without spin, in a cell whose volume the potential had set, and HSE06 was run on the result. A gap lies between a cell's highest filled and lowest empty levels at Γ. The gap without tail states leaves about four orbitals per hundred atoms out of each band. The formation energy is from the elements' crystals, with no correction. The quench is many orders of magnitude faster than any real melt's, and the glass has no hydrogen or pores, so a deposited film may be denser or lighter. This composition may crystallise or unmix when it is really melted. In tests r²SCAN-D3 lowered the potential's resting cells by 20 to 75 meV/atom, so the potential's structures are approximate.", "check_against_measurements": "None of these values has been checked against measurements.", "atoms_in_the_cell": {"As": 30, "S": 14, "Se": 27, "Si": 6}, "shows_crystalline_order": false, "formation_energy_ev_per_atom": -0.146, "r2scan_gap_ev": 1.26, "r2scan_gap_without_tail_states_ev": 1.813, "hse06_gap_ev": 1.743, "hse06_gap_without_tail_states_ev": 2.336, "relaxation": {"converged": true, "steps": 17, "energy_change_ev": -2.827, "largest_force_left_ev_per_angstrom": 0.051}, "structure_from_the_learned_potential": {"cubic_cell_side_angstrom": 13.184, "positions_angstrom": {"As": [[1.03, 1.517, 6.033], [2.31, 11.719, 8.322], [7.581, 7.917, 3.869], [9.254, 4.532, 8.162], [7.687, 4.035, 3.609], [6.854, 1.747, 9.622], [1.567, 6.215, 3.58], [12.144, 7.067, 8.494], [4.303, 11.011, 12.842], [2.601, 4.774, 5.446], [8.563, 0.889, 2.47], [8.912, 4.797, 1.577], [6.003, 5.4, 10.522], [0.921, 11.093, 1.091], [8.399, 2.464, 11.436], [3.486, 0.77, 8.591], [7.699, 7.399, 12.519], [10.963, 1.663, 6.928], [12.884, 2.969, 1.853], [4.808, 0.018, 2.634], [2.111, 8.857, 6.143], [5.674, 13.021, 12.117], [11.163, 3.09, 8.973], [5.339, 4.105, 7.38], [8.871, 5.928, 4.723], [7.584, 2.856, 7.456], [12.843, 9.126, 5.907], [0.715, 9.699, 10.908], [4.781, 11.486, 6.292], [8.425, 4.741, 10.462]], "S": [[6.421, 8.534, 5.769], [3.004, 5.71, 1.908], [10.115, 12.457, 2.889], [2.642, 8.598, 10.479], [7.166, 6.2, 1.21], [10.245, 6.053, 2.941], [8.744, 9.168, 0.323], [5.925, 6.046, 8.361], [11.371, 1.716, 0.686], [9.119, 8.227, 7.962], [12.086, 11.505, 0.127], [2.637, 5.343, 11.799], [4.392, 10.834, 8.416], [8.219, 11.29, 7.329]], "Se": [[4.824, 0.7, 6.586], [12.22, 6.836, 6.082], [6.867, 13.124, 3.916], [7.911, 12.492, 12.85], [2.293, 11.371, 5.828], [12.826, 9.418, 8.44], [12.477, 13.096, 7.356], [2.47, 2.748, 4.239], [4.982, 5.082, 5.176], [12.889, 7.747, 11.922], [12.67, 5.147, 0.725], [1.689, 2.537, 0.573], [1.881, 2.48, 8.077], [9.4, 2.462, 4.115], [0.986, 5.815, 8.866], [10.221, 10.723, 10.488], [4.86, 10.88, 1.974], [10.217, 1.376, 10.319], [9.719, 6.339, 11.677], [2.653, 8.34, 3.882], [0.528, 12.831, 2.777], [5.455, 1.381, 0.752], [6.829, 9.819, 10.379], [2.308, 12.355, 12.741], [5.041, 3.147, 10.368], [12.469, 3.143, 5.762], [9.408, 9.429, 4.416]], "Si": [[8.274, 9.375, 6.359], [8.641, 10.026, 9.014], [1.72, 4.807, 0.462], [8.411, 10.507, 11.876], [1.483, 6.843, 10.824], [11.745, 13.008, 1.627]]}}, "structure_relaxed_by_dft": {"cubic_cell_side_angstrom": 13.184, "positions_angstrom": {"As": [[1.333, 1.677, 5.88], [1.563, 11.834, 8.153], [7.231, 8.043, 3.75], [9.107, 4.291, 7.973], [7.687, 4.026, 3.272], [6.818, 1.52, 9.613], [1.852, 6.348, 3.374], [12.507, 6.868, 8.211], [4.553, 11.026, 0.248], [2.84, 5.101, 5.382], [8.941, 0.94, 2.748], [9.05, 4.88, 1.391], [5.871, 5.139, 10.559], [0.973, 10.607, 0.524], [8.428, 2.258, 11.309], [2.969, 0.685, 8.772], [7.604, 7.257, 12.264], [11.048, 1.285, 6.801], [0.1, 2.77, 2.01], [5.158, 0.399, 3.141], [2.03, 8.993, 5.933], [5.951, 12.917, 12.57], [11.132, 2.969, 8.655], [5.252, 3.931, 7.353], [8.565, 6.062, 4.487], [7.446, 2.604, 7.413], [12.73, 9.032, 5.599], [0.929, 9.92, 11.313], [4.583, 11.495, 6.587], [8.322, 4.478, 10.278]], "S": [[6.085, 8.586, 5.674], [3.152, 6.056, 1.532], [10.547, 12.633, 3.27], [2.839, 8.67, 11.383], [7.084, 5.824, 0.729], [9.961, 6.472, 2.734], [8.742, 8.837, 0.23], [5.601, 5.876, 8.477], [11.578, 1.756, 0.829], [8.572, 8.185, 8.121], [12.177, 11.642, 0.226], [2.284, 5.12, 11.472], [3.993, 10.777, 8.533], [7.907, 11.271, 7.382]], "Se": [[4.488, 0.716, 6.905], [12.545, 6.629, 5.763], [7.272, 0.126, 4.298], [8.162, 12.259, 0.141], [2.122, 11.463, 5.746], [12.28, 9.266, 7.957], [12.344, 12.703, 7.803], [2.459, 3.052, 4.236], [5.247, 5.03, 5.213], [12.765, 7.804, 11.316], [12.823, 5.131, 0.965], [2.076, 2.617, 0.614], [1.773, 2.631, 8.068], [9.598, 2.843, 4.12], [1.717, 6.635, 8.505], [10.076, 10.658, 10.439], [4.892, 11.268, 2.567], [10.322, 1.319, 10.25], [9.574, 6.201, 11.298], [2.644, 8.625, 3.625], [0.856, 0.11, 2.863], [5.584, 1.414, 1.0], [6.629, 10.107, 10.623], [2.56, 12.211, 12.735], [5.033, 2.877, 10.515], [12.441, 2.736, 5.469], [9.172, 9.29, 4.551]], "Si": [[7.916, 9.334, 6.432], [8.343, 10.061, 9.096], [1.772, 4.854, 0.372], [8.424, 10.424, 12.007], [1.641, 7.019, 10.759], [12.099, 13.128, 1.832]]}}, "run_times": ["a learned potential's quench at 0.5 K/ps in LAMMPS, 4 melts to a run, 4 runs (400 atoms): 7,067 to 7,832 s each on 4 vCPUs (AMD EPYC).", "a learned potential's quench of 6 small cells in LAMMPS (77 atoms): 290 s on 4 vCPUs (AMD EPYC).", "r²SCAN-D3 relaxation, 6 runs (77 to 81 atoms): 139 to 544 s each on 16 vCPUs (AMD EPYC).", "r²SCAN-D3 single point, 6 runs (77 to 81 atoms): 9 to 17 s each on 16 vCPUs (AMD EPYC).", "HSE06 single point, 6 runs (77 to 81 atoms): 27 to 56 s each on 16 vCPUs (AMD EPYC)."]}